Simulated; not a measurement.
{"material": "Pm-3m ScAl₃(111) on I4/mmm Ba₂HfS₄(001)", "family": "metals on semiconductors and insulators", "design": {"substrate": "Ba2HfS4", "film": "ScAl3", "fit": 1}, "method": "One abrupt interface between two stoichiometric slabs in vacuum, at 0 K, with the film strained to the substrate. Indices are on the axes of each space group's standard setting. Each crystal was relaxed beforehand in r²SCAN+rVV10 in VASP. The learned potential PET-MAD ranked its faces and endings, and with D3 chose the arrangement, and but for magnetic metals and some other magnets set the film's thinning and inner displacements and each slab's far face, which DFT holds as they are. r²SCAN+rVV10 in our DFT code (PAW, 480 eV, dipole correction) relaxed up to 6 Å on each side of the interface, and the same atoms of each slab alone, for up to three pairs of endings. The values are those of the pair with the highest work of separation less the cost of its two cuts, which is the potential's less what the bare slabs gain in DFT. Band edges are those of the unstrained bulk crystals in HSE06, plus any spin–orbit shift from r²SCAN in VASP, lined up by the atoms' potentials in each slab's middle, and followed to the interface along any field there.", "check_against_measurements": {"summary": "The barriers were compared with published measurements on 249 pairs, whatever face was measured and with a pair's two barriers related by its measured gap, and were 0.45 eV off for electrons and 0.53 for holes (root mean square), with the largest misses on wide gaps. Their differences between two substrates under one metal beat predicting none, though for electrons only narrowly without the gaps of over 5 eV, but those between two metals on one substrate didn't: they were 0.44 eV off against 0.38, though 70% of those measured at 0.2 eV or more had the right sign. The works were compared with those of 62 pairs, mostly from liquid drops on ceramics or glass and then raised by 28% (the median by which the solid metals' calculated surface energies exceed their liquids' measured surface tensions), and were 0.76 J/m² too high on average, most of all on nitrides, SiC and diamond, and their differences were worse than predicting none (1.04 against 0.54 J/m²). The dipole is unchecked. Where two metals' barriers were calculated to differ by 0.65 eV or more, the measured difference was typically a third of that, so a ranking of metals is the calculation's, and may not hold in real contacts. The 25 electron barriers that were calculated at 0.6 eV or less, with 1.5 eV or more for holes, were 0.5 eV too low on average. About a fifth of the library was added after this comparison: most of its magnets, ordered alloys and semimetals, every crystal of over 24 atoms, and those with Pr, Nd or a noble gas. Eleven electron barriers with those metals, seven of them Cr's, were then 0.77 eV off, or 0.43 without Cr on BN, which was 2.2 eV too low. Three more were stopped unfinished.", "properties": {"electron barrier": {"bar": "missed, with an error in a change of substrate of 0.63 eV, against a bar of 0.40 and 1.31 for predicting no change", "least_change_taken_as_resolved": "0.65 eV"}, "hole barrier": {"bar": "missed, with an error in a change of substrate of 0.80 eV, against a bar of 0.40 and 1.71 for predicting no change", "least_change_taken_as_resolved": "0.8 eV"}}, "failed": {"a barrier's change between two metals on one substrate": "an error of 0.44 eV, against a bar of 0.40 and 0.38 for predicting no change", "work of separation": "an error in a change of 1.04 J/m², against a bar of 0.45 and 0.54 for predicting no change"}}, "known_limit": "Against measurements of liquid metals on crystals with a gap, this method's works of separation did worse than predicting no change. They are those of ideal, clean faces, and can be many times the measured ones, above all on diamond, SiC and nitrides. Our DFT code often warns that a k-mesh, which is shifted off Γ, lacks the crystal's symmetry. For 107 bulk crystals with that warning, the HSE06 gaps were within 0.1 eV of VASP's. Its effect on the slabs is untested.", "warnings": ["Nothing tests how far the two crystals would react in time, or whether this interface could be grown. Other faces, endings or oxygen contents can give very different values."], "caution": "Some of these results are doubtful; see the notes after them.", "substrate": {"formula": "Ba2HfS4", "space_group": "I4/mmm", "lattice_lengths_A": [4.922, 4.922, 15.737], "face": "(001)", "cells_in_the_ending": 1, "outer_planes_before_relaxing": "S, Ba at 0.3 Å, HfS₂ at 2.6 Å", "on_the_relaxed_bare_face": "each element's outermost atom lies at a depth of 0.0 Å for S, 0.4 Å for Ba and 2.5 Å for Hf", "hse06_gap_eV": 1.62, "r2scan_rvv10_gap_without_spin_orbit_coupling_eV": 1.15, "spin_orbit_coupling_included": true, "bare_ionisation_energy_eV": 4.9, "bare_electron_affinity_eV": 3.28}, "film": {"formula": "ScAl3", "space_group": "Pm-3m", "lattice_lengths_A": [4.079, 4.079, 4.079], "face": "(111)", "cells_in_the_ending": 1, "outer_planes_before_relaxing": "ScAl₃, ScAl₃ at 2.4 Å", "on_the_relaxed_bare_face": "each element's outermost atom lies at a depth of 0.0 Å for Al and 0.2 Å for Sc", "note": "The lattice lengths are the unstrained crystal's, and the bare levels the strained film's.", "bare_work_function_eV": 4.35}, "fit": "5 cells of ScAl₃(111) on 6 of Ba₂HfS₄(001), with [1-21] along [010], in 145.4 Å² and 226 atoms; the film is strained by +2.4% and −1.5% in the plane and +0.0% along its normal", "values": {"electron_barrier_eV": -0.57, "hole_barrier_eV": 2.19, "work_of_separation_J_per_m2": 0.89, "shortest_distance_across_A": 2.33, "interface_dipole_eV": 1.64}, "standard_errors": {"electron_barrier_eV": 0.57, "hole_barrier_eV": 0.57, "interface_dipole_eV": 0.57}, "definitions": {"electron_barrier_eV": "The substrate's conduction edge less the Fermi level.", "hole_barrier_eV": "The Fermi level less the substrate's valence edge.", "work_of_separation_J_per_m2": "The energy to part the interface into two relaxed slabs, with the film still strained.", "shortest_distance_across_A": "The shortest distance between an atom of the substrate and one of the film.", "interface_dipole_eV": "How far joining raises the film's levels against the substrate's, from where a common vacuum level puts them.", "standard_errors": "Rough allowances for tied endings, a field in a slab, charge in r²SCAN's bands or a semimetal's gap on the k-mesh. They aren't statistical, and leave out the method's own error."}, "search": ["the learned potential PET-MAD, with D3's dispersion, relaxed 32 placings, and has a work of separation of 0.97 J/m² for this one", "Ba₂HfS₄ ends, before relaxing and in one cell of its face, in S, Ba at 0.3 Å, HfS₂ at 2.6 Å", "ScAl₃ ends, before relaxing and in one cell of its face, in ScAl₃, ScAl₃ at 2.4 Å"], "other_endings": [], "bonding": "shortest distance across 2.33 Å (Al–S, the film's atom first); contacts within 1.17 times their covalent radii and 0.7 Å of both atoms' shortest: Al–S 2.1 per nm² at 2.33–2.48 Å, Sc–S 4.1 per nm² at 2.57–3.00 Å, Al–Ba 8.3 per nm² at 3.28–3.86 Å", "structure": {"cell_A": [[-9.844, 0.0, 0.0], [-4.922, -14.766, 0.0], [0.0, 0.0, 46.08]], "symbols": "S Ba Hf S S Ba S S Ba Hf S S Ba S S Ba Hf S S Ba S S Ba Hf S S Ba S S Ba Hf S S Ba S S Ba Hf S S Ba S S Ba Hf S S Ba S S Ba Hf S S Ba S S Ba Hf S S Ba S S Ba Hf S S Ba S S Ba Hf S S Ba S S Ba Hf S S Ba S S Ba Hf S S Ba S S Ba Hf S S Ba S S Ba Hf S S Ba S S Ba Hf S S Ba S S Ba Hf S S Ba S S Ba Hf S S Ba S Sc Al Al Al Sc Al Al Al Sc Al Al Al Sc Al Al Al Sc Al Al Al Sc Al Al Al Sc Al Al Al Sc Al Al Al Sc Al Al Al Sc Al Al Al Sc Al Al Al Sc Al Al Al Sc Al Al Al Sc Al Al Al Sc Al Al Al Sc Al Al Al Sc Al Al Al Sc Al Al Al Sc Al Al Al Sc Al Al Al Sc Al Al Al Sc Al Al Al Sc Al Al Al Sc Al Al Al Sc Al Al Al", "substrate_atoms": 126, "positions_from_the_learned_potential_A": [[-4.93, -4.93, 6.54], [-7.38, -7.39, 6.96], [-4.92, -4.92, 9.06], [-7.38, -4.92, 9.1], [-4.92, -7.39, 9.1], [-7.38, -7.38, 11.33], [-4.92, -4.92, 11.65], [-7.38, -7.38, 14.41], [-4.92, -4.92, 14.73], [-7.38, -7.38, 16.96], [-4.92, -7.38, 16.96], [-7.38, -4.92, 16.96], [-9.84, -9.84, 19.2], [-7.38, -7.38, 19.52], [-4.92, -4.92, 22.28], [-7.38, -7.38, 22.6], [-9.85, -9.83, 24.78], [-7.37, -9.81, 24.89], [-9.85, -7.35, 24.79], [-7.58, -7.33, 26.97], [-9.87, -9.77, 27.33], [-4.93, -0.0, 6.54], [-7.38, -2.46, 6.96], [-4.92, -0.0, 9.06], [-7.38, -0.0, 9.1], [-4.92, -2.46, 9.1], [-7.38, -2.46, 11.33], [-4.92, -0.0, 11.65], [-7.38, -2.46, 14.41], [-4.92, -0.0, 14.73], [-7.38, -2.46, 16.96], [-4.92, -2.46, 16.96], [-7.38, -0.0, 16.96], [-9.84, -4.92, 19.2], [-7.38, -2.46, 19.52], [-4.92, -0.0, 22.28], [-7.38, -2.46, 22.6], [-9.84, -4.88, 24.8], [-7.36, -4.94, 24.88], [-9.85, -2.41, 24.84], [-7.38, -2.46, 26.88], [-9.86, -4.71, 27.38], [-9.85, -4.93, 6.54], [-12.3, -7.39, 6.96], [-9.84, -4.92, 9.06], [-2.46, -4.92, 9.1], [-9.84, -7.39, 9.1], [-12.31, -7.38, 11.33], [-9.84, -4.92, 11.65], [-2.46, -7.38, 14.41], [-9.84, -4.92, 14.73], [-2.46, -7.38, 16.96], [-9.84, -7.38, 16.96], [-2.46, -4.92, 16.96], [-4.92, -9.84, 19.2], [-2.46, -7.38, 19.52], [-9.84, -4.92, 22.28], [-2.46, -7.38, 22.6], [-4.92, -9.87, 24.74], [-12.32, -9.81, 24.87], [-4.92, -7.41, 25.1], [-12.13, -7.26, 26.98], [-4.87, -10.48, 27.64], [-0.0, -0.0, 6.54], [-2.46, -2.46, 6.96], [-9.84, -0.0, 9.06], [-2.46, -0.0, 9.1], [-9.84, -2.46, 9.1], [-2.46, -2.46, 11.33], [-0.0, -0.0, 11.65], [-2.46, -2.46, 14.41], [-0.0, -0.0, 14.73], [-2.46, -2.46, 16.96], [-9.84, -2.46, 16.96], [-2.46, -0.0, 16.96], [-4.92, -4.92, 19.2], [-2.46, -2.46, 19.52], [-0.0, -0.0, 22.28], [-2.46, -2.46, 22.6], [-4.91, -4.96, 24.73], [-2.47, -4.92, 24.82], [-4.93, -2.52, 24.82], [-2.52, -2.47, 26.88], [-4.77, -4.96, 27.71], [-4.93, -9.85, 6.54], [-7.38, -12.31, 6.96], [-4.92, -9.85, 9.06], [-7.38, -9.85, 9.1], [-4.92, -12.31, 9.1], [-7.38, -12.31, 11.33], [-4.92, -9.84, 11.65], [-7.38, -12.31, 14.41], [-4.92, -9.84, 14.73], [-7.38, -12.31, 16.96], [-4.92, -12.31, 16.96], [-7.38, -9.84, 16.96], [-9.84, -14.77, 19.2], [-7.38, -12.31, 19.52], [-4.92, -9.84, 22.28], [-7.38, -12.31, 22.6], [-4.93, -0.02, 24.78], [-2.45, -0.01, 24.86], [-9.83, -12.31, 24.8], [-7.49, -12.32, 26.94], [-4.96, -0.16, 27.34], [-9.85, -9.85, 6.54], [-12.3, -12.31, 6.96], [-9.84, -9.85, 9.06], [-12.3, -9.85, 9.1], [-9.84, -12.31, 9.1], [-12.31, -12.31, 11.33], [-9.84, -9.84, 11.65], [-12.31, -12.31, 14.41], [-9.84, -9.84, 14.73], [-12.31, -12.31, 16.96], [-9.84, -12.31, 16.96], [-12.31, -9.84, 16.96], [-14.77, -14.77, 19.2], [-12.31, -12.31, 19.52], [-9.84, -9.84, 22.28], [-12.31, -12.31, 22.6], [-4.92, -14.74, 24.73], [-7.39, -0.0, 24.81], [-4.92, -12.3, 24.81], [-12.17, -12.36, 26.96], [-4.86, -14.48, 27.57], [-3.35, -9.57, 39.45], [-10.76, -13.96, 39.52], [-13.2, -12.52, 39.54], [-10.76, -11.09, 39.52], [-9.95, -9.57, 37.08], [-12.41, -11.06, 37.14], [-9.96, -12.52, 37.14], [-12.41, -8.08, 37.14], [-11.61, -12.53, 34.76], [-4.22, -8.1, 34.76], [-11.61, -9.57, 34.76], [-4.22, -11.05, 34.76], [-3.46, -9.58, 32.45], [-10.81, -14.0, 32.38], [-13.29, -12.52, 32.39], [-10.81, -11.04, 32.39], [-9.98, -9.59, 29.85], [-12.41, -11.09, 30.17], [-9.98, -12.5, 30.13], [-12.48, -8.06, 30.17], [-8.27, -12.52, 39.45], [-0.91, -2.15, 39.52], [-3.36, -0.71, 39.54], [-5.83, -14.04, 39.52], [-5.03, -12.53, 37.08], [-7.48, -14.01, 37.14], [-9.96, -0.71, 37.14], [-7.48, -11.03, 37.14], [-1.76, -0.71, 34.76], [-9.14, -11.05, 34.76], [-6.68, -12.53, 34.76], [-9.14, -14.0, 34.76], [-8.35, -12.54, 32.53], [-0.96, -2.23, 32.38], [-3.44, -0.72, 32.37], [-5.88, -14.0, 32.34], [-5.06, -12.51, 29.84], [-7.5, -13.99, 30.15], [-9.99, -0.78, 29.7], [-7.52, -11.04, 30.18], [-3.35, -3.66, 39.45], [-10.76, -8.05, 39.52], [-3.36, -6.61, 39.54], [-10.76, -5.18, 39.52], [-9.95, -3.67, 37.08], [-2.56, -5.15, 37.14], [-9.96, -6.62, 37.14], [-2.56, -2.17, 37.14], [-11.61, -6.62, 34.76], [-4.22, -2.19, 34.76], [-1.76, -3.67, 34.76], [-4.22, -5.14, 34.76], [-3.46, -3.68, 32.41], [-10.81, -8.12, 32.38], [-3.44, -6.63, 32.41], [-10.81, -5.15, 32.39], [-10.0, -3.77, 29.88], [-2.56, -5.22, 30.13], [-10.01, -6.7, 30.09], [-2.56, -2.11, 30.15], [-8.27, -0.71, 39.45], [-5.83, -5.1, 39.52], [-8.28, -3.66, 39.54], [-5.83, -2.23, 39.52], [-5.03, -0.71, 37.08], [-7.48, -2.2, 37.14], [-5.03, -3.66, 37.14], [-12.41, -13.99, 37.14], [-6.68, -3.67, 34.76], [-14.07, -14.0, 34.76], [-6.68, -0.71, 34.76], [-9.14, -2.19, 34.76], [-8.38, -0.7, 32.42], [-5.9, -5.11, 32.38], [-8.37, -3.66, 32.39], [-5.88, -2.15, 32.37], [-5.07, -0.65, 29.84], [-7.52, -2.27, 30.16], [-5.08, -3.61, 29.78], [-12.42, -13.92, 30.15], [-8.27, -6.62, 39.45], [-5.83, -11.01, 39.52], [-8.28, -9.57, 39.54], [-5.83, -8.13, 39.52], [-5.03, -6.62, 37.08], [-7.48, -8.11, 37.14], [-5.03, -9.57, 37.14], [-7.48, -5.13, 37.14], [-6.68, -9.57, 34.76], [-9.14, -5.14, 34.76], [-6.68, -6.62, 34.76], [-9.14, -8.1, 34.76], [-8.35, -6.62, 32.49], [-5.89, -11.05, 32.34], [-8.36, -9.58, 32.39], [-5.88, -8.06, 32.41], [-5.08, -6.54, 30.01], [-7.47, -8.15, 30.19], [-5.08, -9.47, 29.74], [-7.52, -5.12, 30.16]], "relaxed_positions_A": [[-4.93, -4.93, 6.54], [-7.38, -7.39, 6.96], [-4.92, -4.92, 9.06], [-7.38, -4.92, 9.1], [-4.92, -7.39, 9.1], [-7.38, -7.38, 11.33], [-4.92, -4.92, 11.65], [-7.38, -7.38, 14.41], [-4.92, -4.92, 14.73], [-7.38, -7.38, 16.96], [-4.92, -7.38, 16.96], [-7.38, -4.92, 16.96], [-9.84, -9.84, 19.2], [-7.38, -7.38, 19.52], [-4.92, -4.92, 22.28], [-7.38, -7.38, 22.6], [-9.85, -9.83, 24.81], [-7.37, -9.81, 24.87], [-9.85, -7.34, 24.77], [-7.58, -7.3, 26.98], [-9.87, -9.74, 27.32], [-4.93, -0.0, 6.54], [-7.38, -2.46, 6.96], [-4.92, -0.0, 9.06], [-7.38, -0.0, 9.1], [-4.92, -2.46, 9.1], [-7.38, -2.46, 11.33], [-4.92, 0.0, 11.65], [-7.38, -2.46, 14.41], [-4.92, 0.0, 14.73], [-7.38, -2.46, 16.96], [-4.92, -2.46, 16.96], [-7.38, 0.0, 16.96], [-9.84, -4.92, 19.2], [-7.38, -2.46, 19.52], [-4.92, 0.0, 22.28], [-7.38, -2.46, 22.6], [-9.85, -4.88, 24.81], [-7.37, -4.92, 24.85], [-9.85, -2.41, 24.83], [-7.38, -2.44, 26.89], [-9.86, -4.69, 27.37], [-9.85, -4.93, 6.54], [-12.3, -7.39, 6.96], [-9.84, -4.92, 9.06], [-2.46, -4.92, 9.1], [-9.84, -7.39, 9.1], [-12.31, -7.38, 11.33], [-9.84, -4.92, 11.65], [-2.46, -7.38, 14.41], [-9.84, -4.92, 14.73], [-2.46, -7.38, 16.96], [-9.84, -7.38, 16.96], [-2.46, -4.92, 16.96], [-4.92, -9.84, 19.2], [-2.46, -7.38, 19.52], [-9.84, -4.92, 22.28], [-2.46, -7.38, 22.6], [-4.93, -9.86, 24.74], [-12.33, -9.81, 24.86], [-4.93, -7.4, 25.12], [-12.13, -7.26, 26.99], [-4.91, -10.51, 27.69], [-0.0, -0.0, 6.54], [-2.46, -2.46, 6.96], [-9.84, -0.0, 9.06], [-2.46, -0.0, 9.1], [-9.84, -2.46, 9.1], [-2.46, -2.46, 11.33], [0.0, 0.0, 11.65], [-2.46, -2.46, 14.41], [0.0, 0.0, 14.73], [-2.46, -2.46, 16.96], [-9.84, -2.46, 16.96], [-2.46, 0.0, 16.96], [-4.92, -4.92, 19.2], [-2.46, -2.46, 19.52], [0.0, 0.0, 22.28], [-2.46, -2.46, 22.6], [-4.92, -4.95, 24.71], [-2.48, -4.92, 24.82], [-4.93, -2.52, 24.82], [-2.5, -2.44, 26.88], [-4.85, -5.0, 27.77], [-4.93, -9.85, 6.54], [-7.38, -12.31, 6.96], [-4.92, -9.85, 9.06], [-7.38, -9.85, 9.1], [-4.92, -12.31, 9.1], [-7.38, -12.31, 11.33], [-4.92, -9.84, 11.65], [-7.38, -12.31, 14.41], [-4.92, -9.84, 14.73], [-7.38, -12.31, 16.96], [-4.92, -12.31, 16.96], [-7.38, -9.84, 16.96], [-9.84, -14.77, 19.2], [-7.38, -12.31, 19.52], [-4.92, -9.84, 22.28], [-7.38, -12.31, 22.6], [-4.93, -0.01, 24.81], [-2.46, 0.01, 24.83], [-9.85, -12.31, 24.79], [-7.54, -12.32, 26.99], [-4.95, -0.18, 27.33], [-9.85, -9.85, 6.54], [-12.3, -12.31, 6.96], [-9.84, -9.85, 9.06], [-12.3, -9.85, 9.1], [-9.84, -12.31, 9.1], [-12.31, -12.31, 11.33], [-9.84, -9.84, 11.65], [-12.31, -12.31, 14.41], [-9.84, -9.84, 14.73], [-12.31, -12.31, 16.96], [-9.84, -12.31, 16.96], [-12.31, -9.84, 16.96], [-14.77, -14.77, 19.2], [-12.31, -12.31, 19.52], [-9.84, -9.84, 22.28], [-12.31, -12.31, 22.6], [-4.93, -14.73, 24.74], [-7.4, 0.01, 24.81], [-4.93, -12.3, 24.84], [-12.16, -12.34, 26.99], [-4.89, -14.5, 27.59], [-3.36, -9.58, 39.51], [-10.76, -13.97, 39.58], [-13.21, -12.54, 39.6], [-10.76, -11.1, 39.58], [-9.96, -9.59, 37.13], [-12.41, -11.08, 37.19], [-9.96, -12.54, 37.19], [-12.41, -8.1, 37.19], [-11.61, -12.54, 34.82], [-4.23, -8.11, 34.82], [-11.61, -9.59, 34.82], [-4.23, -11.06, 34.82], [-3.45, -9.6, 32.48], [-10.81, -14.0, 32.43], [-13.28, -12.54, 32.44], [-10.8, -11.07, 32.44], [-9.95, -9.61, 29.88], [-12.38, -11.1, 30.2], [-9.95, -12.51, 30.11], [-12.46, -8.08, 30.18], [-8.28, -12.54, 39.51], [-0.92, -2.16, 39.58], [-3.36, -0.72, 39.6], [-5.84, -14.05, 39.58], [-5.04, -12.54, 37.13], [-7.49, -14.03, 37.19], [-9.96, -0.73, 37.19], [-7.49, -11.05, 37.19], [-1.77, -0.73, 34.82], [-9.15, -11.06, 34.82], [-6.69, -12.54, 34.82], [-9.15, -14.02, 34.82], [-8.35, -12.55, 32.57], [-0.96, -2.24, 32.42], [-3.42, -0.73, 32.42], [-5.88, -14.01, 32.38], [-5.03, -12.52, 29.84], [-7.48, -14.01, 30.16], [-9.94, -0.81, 29.73], [-7.5, -11.05, 30.19], [-3.36, -3.68, 39.51], [-10.76, -8.07, 39.58], [-3.36, -6.63, 39.6], [-10.76, -5.19, 39.58], [-9.96, -3.68, 37.13], [-2.57, -5.17, 37.19], [-9.96, -6.63, 37.19], [-2.57, -2.19, 37.19], [-11.61, -6.63, 34.82], [-4.23, -2.2, 34.82], [-1.77, -3.68, 34.82], [-4.23, -5.16, 34.82], [-3.44, -3.7, 32.45], [-10.8, -8.12, 32.43], [-3.43, -6.64, 32.46], [-10.8, -5.17, 32.45], [-9.96, -3.79, 29.91], [-2.52, -5.24, 30.19], [-9.98, -6.72, 30.1], [-2.54, -2.14, 30.16], [-8.28, -0.72, 39.51], [-5.84, -5.11, 39.58], [-8.29, -3.68, 39.6], [-5.84, -2.24, 39.58], [-5.04, -0.73, 37.13], [-7.49, -2.22, 37.19], [-5.04, -3.68, 37.19], [-12.41, -14.0, 37.19], [-6.69, -3.68, 34.82], [-14.07, -14.02, 34.82], [-6.69, -0.73, 34.82], [-9.15, -2.2, 34.82], [-8.36, -0.72, 32.45], [-5.89, -5.13, 32.42], [-8.36, -3.67, 32.44], [-5.88, -2.17, 32.43], [-5.03, -0.66, 29.88], [-7.48, -2.28, 30.17], [-5.01, -3.6, 29.81], [-12.39, -13.93, 30.17], [-8.28, -6.63, 39.51], [-5.84, -11.02, 39.58], [-8.29, -9.58, 39.6], [-5.84, -8.15, 39.58], [-5.04, -6.63, 37.13], [-7.49, -8.12, 37.19], [-5.04, -9.59, 37.19], [-7.49, -5.14, 37.19], [-6.69, -9.59, 34.82], [-9.15, -5.16, 34.82], [-6.69, -6.63, 34.82], [-9.15, -8.11, 34.82], [-8.34, -6.63, 32.53], [-5.89, -11.08, 32.39], [-8.35, -9.6, 32.43], [-5.88, -8.08, 32.46], [-5.04, -6.55, 30.01], [-7.44, -8.16, 30.19], [-5.04, -9.48, 29.77], [-7.5, -5.13, 30.18]], "largest_force_eV_per_A": 0.025}, "notes_on_the_results": {"warnings": ["The Fermi level has reached r²SCAN's own conduction band, whose carriers hold it back, so the barriers are less sure. The edges are read just behind the relaxed atoms.", "A negative barrier's size isn't reliable, since the edges were corrected after the charge had settled, and the k-mesh misses the band's extremum. It means that there is little or no barrier, and that the other is about the gap."]}, "run_times": ["structure search with the learned potential PET-MAD and D3 (226 atoms): 284 s on 16 vCPUs (AMD EPYC).", "r²SCAN+rVV10 potentials and edges of a bulk crystal in our DFT code (7 atoms): 10 s on 16 vCPUs (AMD EPYC).", "HSE06 band edges of a bulk crystal in our DFT code (7 atoms): 9 s on 16 vCPUs (AMD EPYC).", "r²SCAN+rVV10 relaxation of a slab in our DFT code, 3 runs (100 to 226 atoms): 58 to 714 s each on 16 vCPUs (AMD EPYC, Intel Xeon).", "r²SCAN+rVV10 single point of a slab in our DFT code, 3 runs (100 to 226 atoms): 61 to 405 s each on 16 vCPUs (AMD EPYC, Intel Xeon)."]}